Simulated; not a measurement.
{"reaction": "SiHCl3 + PH3 → PH2SiCl3 + H2", "what": "Protolysis in the gas: the PH2 of PH3 takes the place of H on Si, and that leaves with its H.", "about": "One reaction of two uncharged molecules in the gas. The first is a precursor for atomic layer or chemical vapour deposition, a fragment of one or the product of its earlier exchanges, and the other a co-reactant, etchant, by-product or radical that it may meet. Such reactions run where doses overlap, and are only analogues of those on a surface. The reaction was listed by rule, so the same pair may react faster in another way, and its molecules may never have been made. Each is taken as a monomer, though some, such as BH3 and many of Al's, dimerise. Formulas show which atoms are joined, and no multiple bonds.", "method": {"program": "PySCF 2.15.1, in Gaussian basis sets with density fitting. Elements beyond Kr have scalar-relativistic core potentials, and lighter ones no relativity.", "search": "The learned potential OrbMol-v2 searched each molecule's shapes, conformers and spins. It sought the path from random guesses with the bonds half made, and by drawing the free molecules together, and followed each saddle down on both sides. Isomers of one complex are taken to interconvert freely.", "structures": "The lowest few forms of each molecule and the lowest path's saddles were relaxed in ωB97X-D3(BJ), in def2-TZVP with def2-SVP on C and H. So were that path's intermediates, and the reactants' complex and the deepest one where the potential binds them by over 34 kJ/mol, in one whole spin. That functional also gave the harmonic vibrations (by finite differences), the dipoles, the Mayer bond orders and the Hirshfeld charges, whose free atoms are spherical, spin-restricted Hartree–Fock ones.", "energies": "Single points on those structures in def2-TZVPD, with no counterpoise correction. ωB97M-V is the main method, and each molecule has the spin that is lowest in it. Open shells are unrestricted, and so is a singlet saddle, pair's complex or molecule with a partly filled d shell, where ωB97X-D3(BJ) finds that lower. Those states were tested for stability only in that functional, from which the others start. The d⁰ molecules of Cr, Ru and Os were tested too, unless a doubt says otherwise, but are taken as open shells only where all four functionals prefer that by 8 kJ/mol or more, since exact exchange favours it. Other singlet molecules are restricted and untested. r²SCAN has no exact exchange, and usually puts barriers too low. Spin–orbit coupling is left out, but for the levels of free O, OH and halogen atoms, which are from separate first-order PBE0 runs in our DFT code.", "CCSD(T)": "On restricted Hartree–Fock orbitals with a frozen core, in def2-TZVPP, plus MP2's change on going to def2-QZVPP. It isn't extrapolated to a complete basis. Transition metals' outer s and p shells, and the d shells of Ga to Br and In to I, are correlated in these valence bases with no counterpoise correction, which overbinds their saddles and complexes (by up to 26 kJ/mol, or 39%, in a few tests in MP2).", "thermal_terms": "Ideal gases at 1 bar, of rigid rotors with unscaled harmonic vibrations, each in one conformer. The entropy of modes under about 100 cm⁻¹ is damped by Grimme's formula. All the methods share these terms.", "rates": "Transition-state theory from the free reactants over each saddle, with Eckart's tunnelling. That is in series with their meeting, as hard spheres 5 Å across, and with the products' parting, by detailed balance with such a meeting (or for a single product, with its falling apart at kT/h). They're forward rates, in the limit of high pressure, with any complex in a steady state. An error of 10 kJ/mol changes one eightfold at 300 °C. The shared entropies' error can be tenfold too, and isn't in the spread."}, "known_errors": ["Against measurements on small molecules, ωB97M-V missed three of our five marks. Its reaction enthalpies are off by 7 kJ/mol on average (8%) in 27 cases with no transition metal, which passed, and by 20 (24%) in 14 with one, which missed. Its 16 rates of abstraction are off threefold on average, which passed. Its 12 other rates are off twentyfold, and their changes between like cases by 106%, which missed. The worst are its only two of transition metals: Ti(NMe2)4 with NH3 is ten million times too slow, for no known reason, and Fe(CO)4 with H2, which changes spin, 20,000 times too fast. Its 20 activation energies are off by 7 kJ/mol (42%), which missed. In that order CCSD(T), which lacks that Ti case, is off by 6%, 16%, elevenfold, eightfold and 21%. Four more cases have no calculated rate. Nearly all the rates are of silanes and germanes, and none is of Mo, W, Ru, Rh or Ir, nor of an exchange between centres, a silylation, an addition to an oxo or a transfer of O.", "In 47 random cases with a rate, most of them small, a separate search from other random starts gave one over ten times higher in 1 (2%), by 300,000 times, and over ten times lower in 2.", "DFT refines only the potential's lowest saddle for a stage, unless that fails. "], "molecules": {"SiHCl3": {"spin": "singlet", "reacting_bonds": ["Si–H 1.47 Å, order 0.94"], "charges_e": ["Si +0.35"], "dipole_D": 0.83, "symmetry_number": 3}, "PH3": {"spin": "singlet", "reacting_bonds": ["H–P 1.42 Å, order 0.98"], "dipole_D": 0.72, "symmetry_number": 3}, "PH2SiCl3": {"spin": "singlet", "reacting_bonds": ["Si–P 2.21 Å, order 1.11"], "charges_e": ["Si +0.29"], "dipole_D": 1.39, "symmetry_number": 1}, "H2": {"spin": "singlet", "reacting_bonds": ["H–H 0.76 Å, order 1.00"], "dipole_D": 0.0, "symmetry_number": 2}}, "reaction_enthalpy_at_298_K_kJ_mol": {"ωB97M-V": -8.9, "PW6B95-D3(BJ)": -12.9, "PBE0-D3(BJ)": -16.9, "r²SCAN-D4": -16.8, "CCSD(T)": -7.7, "range": "9.2 kJ/mol, 73% of their mean size", "signs": "agree"}, "of_which_zero_point_kJ_mol": -11.8, "reaction_entropy_at_298_K_J_mol_K": -22.1, "ωB97M-V_reaction_free_energy_at_1_bar_kJ_mol": {"100 °C": -0.6, "200 °C": 1.2, "300 °C": 2.6, "400 °C": 3.7}, "paths": [{"whole_spin": "singlet", "tries": 240, "path": "The lowest found. A lower one may exist.", "stages": [{"saddle_between": "the reactants' complex and the products' complex, by descents in DFT", "imaginary_mode_cm-1": "1642i", "enthalpy_over_the_free_reactants_at_298_K_kJ_mol": {"ωB97M-V": 239.4, "PW6B95-D3(BJ)": 222.6, "PBE0-D3(BJ)": 204.4, "r²SCAN-D4": 205.3, "CCSD(T)": 243.0, "range": "38.6 kJ/mol, 17% of their mean size", "signs": "agree"}, "of_which_zero_point_kJ_mol": -3.3, "entropy_at_298_K_J_mol_K": -145.3, "parting": ["Si–H 1.78 Å, order 0.46", "H–P 1.56 Å, order 0.65"], "forming": ["Si–P 2.27 Å, order 0.96", "H–H 1.18 Å, order 0.27"], "other_bonds_between_the_two": ["H–P 2.16 Å, order 0.14"], "charge_on_the_first_reactants_atoms_e": -0.22, "structure_Å": "Cl 0.00 0.00 0.00; Si 1.99 -0.48 -0.14; H 1.89 -1.18 1.50; Cl 3.24 0.97 0.57; Cl 2.24 -0.35 -2.21; P 2.98 -2.50 0.18; H 1.80 -3.25 0.30; H 2.78 -1.93 1.62; H 3.70 -3.36 -0.71"}]}], "rates": {"°C": [100, 200, 300, 400], "log10_rate_constant_cm3_per_molecule_and_s": {"ωB97M-V": [-46.3, -39.7, -35.1, -31.9], "PW6B95-D3(BJ)": [-44.0, -37.8, -33.6, -30.6], "PBE0-D3(BJ)": [-41.5, -35.8, -32.0, -29.2], "r²SCAN-D4": [-41.6, -35.9, -32.0, -29.2], "CCSD(T)": [-46.8, -40.1, -35.5, -32.2], "range": [5.3, 4.3, 3.5, 3.0]}, "ωB97M-V_log10_chance_per_collision": [-36.9, -30.4, -25.9, -22.6], "ωB97M-V_limited_at_300_°C_by": "a saddle", "ωB97M-V_tunnelling_factor_at_the_highest_saddle": [16.0, 3.8, 2.3, 1.8]}, "run_times": ["search over shapes, conformers and spins, with the learned potential OrbMol-v2, 4 runs (2 to 7 atoms): 12 to 18 s each on 4 vCPUs (AMD EPYC, Intel Xeon).", "ωB97X-D3(BJ) relaxations and vibrations, and single points in four functionals, in PySCF, 2 runs (5 to 7 atoms): 83 to 158 s each on 8 vCPUs (AMD EPYC, Intel Xeon).", "ωB97X-D3(BJ) relaxations and vibrations, and single points in four functionals, in PySCF, 2 runs (2 to 4 atoms): 8 to 21 s each on 4 vCPUs (AMD EPYC).", "search for a reaction's path, with the learned potential OrbMol-v2, 2 runs (9 atoms): 147 to 365 s each on 16 vCPUs (AMD EPYC, Intel Xeon).", "ωB97X-D3(BJ) saddle search and vibrations, and single points in four functionals, in PySCF (9 atoms): 570 s on 8 vCPUs (AMD EPYC).", "CCSD(T) in a triple-zeta basis, and MP2 in that and a quadruple-zeta one, in PySCF, 2 runs (7 to 9 atoms): 198 to 251 s each on 8 vCPUs (AMD EPYC).", "CCSD(T) in a triple-zeta basis, and MP2 in that and a quadruple-zeta one, in PySCF, 3 runs (2 to 5 atoms): 4 to 143 s each on 4 vCPUs (AMD EPYC)."]}